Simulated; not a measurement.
{"formula": "Mg15ZnO16", "space_group": "P4/mmm", "property": "lattice thermal conductivity", "of": {"temperature_K": 600}, "method": {"name": "the phonons' Boltzmann equation with three-phonon, four-phonon and isotope scattering, and wave-like tunnelling between branches, on forces from r²SCAN", "program": "The DFT code, phono3py 4.13 and FourPhonon 1.3, with our own scripts for the force constants", "known_error": "In our test of r²SCAN near 300 K on 44 crystals that are bonded in three dimensions, it lay typically 13% above single crystals' measured values and 50% above polycrystals', and one in ten was off by a factor of 2."}, "notes": ["Mg and Zn are ordered here on sites with like surroundings, over which a real sample may mix them at random. The conductivity is the ordered model's. Scattering by disorder is left out, so the disordered alloy's may be several times lower, above all where it mixes unlike masses.", "The conductivity is a mean over directions, for the perfect lattice as it is at 0 K, whether or not that survives to this temperature.", "The force constants were fitted to the forces in 46 randomly displaced supercells, with Born charges found by perturbation theory with r²SCAN.", "The strongest bonds set the cubic forces' share, which says little of a loosely held atom.", "The carriers' medians are weighted by the heat that each mode carries, and that of the free path needn't be the product of the other two. These medians follow whichever modes still carry the heat, so more scattering can raise them.", "Branches are counted from the lowest at each wavevector.", "The phonons' mesh has 125 wavevectors, and a listed mode's share of the heat is that of all its equivalent wavevectors together. The modes nearest Γ also stand for the longer waves that the mesh misses, so their shares, and those of the lowest frequencies, depend on the mesh.", "Tunnelling between branches is in the conductivity, and is left out of the shares of the heat and of the medians.", "The grains' walls are taken to scatter every phonon. The values by axis within one grain have the bulk crystal's tunnelling.", "This cell is nearly made up of copies of a smaller one, whose branches it folds together, so tunnelling's share isn't settled. In our test, on structures that a learned potential relaxed and with its forces, practically pure MgO, Si and AlN in cells of 16 to 64 atoms got 11 to 25% less conductivity than in their own cells, and up to 22% of it counted as tunnelling, against under 1%.", "An element's sites are numbered in the order in which the structure lists them.", "Wavevectors q are in the reciprocal axes of the conventional cell.", "The remaining notes are on the crystal's structure and ground state.", "The gap in r²SCAN is typically 20 to 30% too narrow, by our tests."], "values": {"conductivity_W_per_m_K": 13, "conductivity_by_axis_W_per_m_K": {"a": 12, "b": 12, "c": 14}, "isotopically_pure_conductivity_W_per_m_K": 13, "conductivity_in_100_nm_grains_W_per_m_K": 8.7, "conductivity_by_axis_within_one_100_nm_grain_W_per_m_K": {"a": 8.8, "b": 8.8, "c": 8.5}, "frequency_below_which_heat_is_carried_in_100_nm_grains_cm-1": {"50%": 218, "90%": 455}, "percent_of_heat_by_the_lowest_three_branches_in_100_nm_grains": 44, "lattice_thermal_diffusivity_mm2_per_s": 3.1, "isochoric_heat_capacity_MJ_per_m3_K": 4.11, "heat_carriers": {"median_free_path_nm": 29, "median_speed_km_per_s": 5.5, "median_lifetime_ps": 4.4, "percent_of_heat_capacity_that_carries_half_the_heat": 0.38}, "frequency_below_which_heat_is_carried_cm-1": {"50%": 105, "90%": 399}, "percent_of_heat_by_frequency_cm-1": {"0 to 50": 18, "50 to 100": 29, "100 to 150": 17, "150 to 200": 2, "200 to 250": 6, "250 to 300": 6, "300 to 350": 8, "350 to 400": 4, "400 to 450": 4, "450 to 500": 4, "over 500": 3}, "percent_of_heat_by_branch": {"1": 19, "2": 36, "3": 10, "4": 1, "5": 1, "6": 0, "7 to 96": 34}, "modes_that_carry_the_most_heat": [{"branch": 2, "at": "q = (1/5, 0, 0)", "equivalent_wavevectors": 4, "frequency_cm-1": 70, "speed_km_per_s": 6.1, "lifetime_ps": 38, "percent_of_heat": 13.4}, {"branch": 2, "at": "q = (0, 0, 1/5)", "equivalent_wavevectors": 2, "frequency_cm-1": 50, "speed_km_per_s": 6.1, "lifetime_ps": 87, "percent_of_heat": 9.2}, {"branch": 1, "at": "q = (0, 0, 1/5)", "equivalent_wavevectors": 2, "frequency_cm-1": 50, "speed_km_per_s": 6.1, "lifetime_ps": 87, "percent_of_heat": 9.2}, {"branch": 3, "at": "q = (1/5, 0, 0)", "equivalent_wavevectors": 4, "frequency_cm-1": 105, "speed_km_per_s": 8.8, "lifetime_ps": 5.3, "percent_of_heat": 3.8}, {"branch": 2, "at": "q = (1/5, 1/5, 1/5)", "equivalent_wavevectors": 8, "frequency_cm-1": 108, "speed_km_per_s": 5.5, "lifetime_ps": 9.3, "percent_of_heat": 3.6}, {"branch": 3, "at": "q = (1/5, 0, 1/5)", "equivalent_wavevectors": 8, "frequency_cm-1": 130, "speed_km_per_s": 8.2, "lifetime_ps": 3.7, "percent_of_heat": 3.5}, {"branch": 2, "at": "q = (1/5, 1/5, 0)", "equivalent_wavevectors": 4, "frequency_cm-1": 96, "speed_km_per_s": 5.5, "lifetime_ps": 16, "percent_of_heat": 3.5}, {"branch": 1, "at": "q = (1/5, 1/5, 0)", "equivalent_wavevectors": 4, "frequency_cm-1": 96, "speed_km_per_s": 5.5, "lifetime_ps": 15, "percent_of_heat": 3.3}], "heat_capacity_weighted_anharmonic_linewidth_percent_of_frequency": 2.3, "cubic_forces_at_classical_thermal_displacements_percent_of_harmonic": 17, "four_phonon_percent_of_heat_carrying_phonons_scattering": 14, "tunnelling_percent_of_conductivity": null}, "structure": {"cell": {"a": 5.952, "c": 8.418}, "sites": [["Mg", "1a", 0, 0, 0], ["Mg", "1b", 0, 0, 0.5], ["Mg", "1c", 0.5, 0.5, 0], ["Mg", "2e", 0, 0.5, 0.5], ["Mg", "2f", 0, 0.5, 0], ["Mg", "8r", 0.25, 0.25, 0.2501], ["Zn", "1d", 0.5, 0.5, 0.5], ["O", "2g", 0, 0, 0.2497], ["O", "2h", 0.5, 0.5, 0.2471], ["O", "4i", 0, 0.5, 0.2504], ["O", "4j", 0.2499, 0.2499, 0], ["O", "4k", 0.2473, 0.2473, 0.5]], "relaxed_in": "r²SCAN", "starting_structure": "a guess, made by putting other elements into another crystal's structure, and relaxing or resizing it with learned potentials"}, "ground_state": {"method": "r²SCAN", "program": "dft", "energy_above_hull_meV_per_atom": 6, "magnetic_order": "none"}, "notes_on_the_results": {"notes": ["The conductivity would be 17% higher without four-phonon scattering, and unchanged in the relaxation-time approximation.", "Our own correction for the longest sound waves, which phono3py's mesh samples poorly, gives 14% of the conductivity.", "Tunnelling isn't calculated again for the mean values without four-phonon scattering, with one isotope of each element and in grains, but is held at 2.5 W/(m K).", "By the fitted force constants, the lowest optical mode at Γ is 165 cm⁻¹, moving the atoms mostly perpendicular to c, with 77% of its kinetic energy on Zn and 16% on Mg; and the lowest mode of the waves that double the cell, at Z, is 114 cm⁻¹, moving the atoms mostly perpendicular to c, with 38% of its kinetic energy on Mg (20% on Mg6 and 12% on Mg4), 37% on Zn and 25% on O (14% on O5).", "A separate calculation of its harmonic spectrum, by frozen waves, found no imaginary mode at its own wavevectors."]}, "run_times": {"this_property": ["Drawing of randomly displaced supercells: 3 s on 4 vCPUs (AMD EPYC).", "r²SCAN single point, 50 runs: from 8 s (128 atoms, 2 k-points) to 34 s (160 atoms, 6 k-points) on 16 vCPUs (AMD EPYC), summing to 14 min.", "r²SCAN DFPT permittivity and Born charges with their ground state (32 atoms, 36 k-points, further k-points of its own for the field's response): 14 s on 16 vCPUs (AMD EPYC).", "phono3py and FourPhonon, phonon Boltzmann transport with three-phonon scattering and randomly sampled four-phonon processes, after a fit of force constants to given forces (32 atoms, 125 three-phonon q-points): 3.0 min on 16 vCPUs (Intel Xeon).", "Together these used 4.6 vCPU-hours."]}}